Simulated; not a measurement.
{"formula": "NaHAt", "space_group": "P-1", "property": "orbital make-up of the electronic states", "method": {"name": "r²SCAN+rVV10, with Löwdin's projections of the states", "program": "our DFT code", "known_error": "In our tests on 61 crystals, our DFT code and VASP agreed within 0.05 eV on a centre and 1 point on a share nine times in ten, but another choice of orbitals often changes a share by 10 to 60% of itself, and typically moves a centre by 0.1 eV, or by 0.3 for an early metal's d and 0.7 for a metal's p."}, "notes": ["Our DFT code projects the states on free atoms' orbitals, made orthogonal by Löwdin's method, and our own script averages over energy, so counts and shares are approximate.", "A shell's centre is the mean energy of the middle 80% of its filled states, over all its element's atoms, and its marks are the means around their 10% and 90% points. Its count includes its share of the bonds, so a formally empty shell has one too.", "Energies are from the valence-band top, and states are counted down to −12 eV, or −17 for At 6p. A shell may have gaps between its marks, so its centre is a mean and needn't be a level. Weight in a distant band can pull a mark far out, and the centre too.", "The shares of the highest filled and the lowest empty state are means over any states that are degenerate with them. Those within 0.3 eV can differ, since a flatter band nearby can outweigh that state.", "These states are calculated without spin–orbit coupling, which would split At 6p.", "The remaining notes are on the crystal's structure and ground state.", "Nearly all the compounds of At from which the hull is built are copies of like elements' compounds, so a missing competing phase is likelier than usual.", "Spin–orbit coupling, left out unless a result names it, is strong in At. In our r²SCAN tests it raised four astatides' formation energies by 0.2 eV per At atom, lowered KAtF₄'s by as much, and narrowed the astatides' gaps by up to 0.9 eV.", "The gap in r²SCAN+rVV10 is typically 20 to 30% too narrow, by our tests.", "With spin–orbit coupling a gap in r²SCAN+rVV10 is usually too narrow, so it needn't be nearer the real one than the gap without."], "caution": "Some of these results are doubtful; see the notes after them.", "structure": {"cell": {"a": 5.326, "b": 5.673, "c": 6.608, "alpha": 88.06, "beta": 89.66, "gamma": 62.95}, "sites": [["Na", "2i", 0.1585, 0.1902, 0.245], ["H", "2i", 0.4768, 0.5574, 0.0339], ["At", "2i", 0.1661, 0.172, 0.744]], "relaxed_in": "r²SCAN+rVV10", "starting_structure": "a guess, made by putting other elements into another crystal's structure, with its cell estimated from like compounds, by learned potentials and a fit to DFT's volumes"}, "values": {"filled_shells": {"H 1s": {"electrons_per_atom": 1.0, "centre_eV": -5.35, "lower_mark_eV": -5.4, "upper_mark_eV": -4.7}, "At 6p": {"electrons_per_atom": 5.7, "centre_eV": -0.92, "lower_mark_eV": -1.7, "upper_mark_eV": -0.3}}, "shares_within_0.3_eV_of_the_valence_band_top_percent": {"At 6p": 99, "the rest": 1}, "shares_within_0.3_eV_of_the_conduction_band_bottom_percent": {"H 1s": 4, "At 6p": 4, "the rest": 93}, "shares_of_the_highest_filled_state_percent": {"At 6p": 99, "the rest": 1}, "shares_of_the_lowest_empty_state_percent": {"H 1s": 3, "the rest": 97}}, "ground_state": {"method": "r²SCAN+rVV10", "program": "our DFT code", "energy_above_hull_meV_per_atom": 52, "magnetic_order": "none"}, "notes_on_the_results": {"notes": ["The rest of the states lies in shells that aren't named, such as most elements' outer s, or in no orbital, as between the atoms. At the conduction-band bottom it is so large that the named shells are a poor description. Most metals' empty p shells aren't projected on, so their neighbours' counts and shares take in part of that weight."]}, "run_times": {"this_property": ["Our DFT code, r²SCAN+rVV10 single point with density of states (6 atoms, 120 k-points, 1,188-point k-mesh for the density of states): 24 s on 16 vCPUs (Intel Xeon)."]}}